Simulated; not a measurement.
{"property": "ideal tensile strength", "host": "Mo", "host_structure": "bcc", "load": "tension along [1 0 0]", "guest": "Bi on 1 of 16 Mo sites", "cell": "Mo15Bi", "series": ["The ideal strength of bcc Mo in tension along [1 0 0], with a guest on 1 of 16 Mo sites", "The ideal strength of bcc Mo in tension along [1 0 0], by its share of Bi on Mo sites"], "definition": "The crystal is stretched along [1 0 0], which is z, with its atoms and the other five stresses relaxed. The x axis is along [0 1 0]. The guests form an ordered, neutral superlattice, whether or not so much would dissolve. Its planes of guests can set the peak, so a random solution's strength may be quite different. The ideal strength is the first peak of the true stress against the engineering strain, along a path that keeps the cell's periodicity and the symmetry that the load leaves. It is an upper bound for a crystal with no defects, and real ones usually fail far below it.", "method": "r²SCAN, PBEsol and RPBE each relaxed the crystal and followed its own path, in VASP 6.6.1 (a patched build), in a cell of 16 atoms with 432 k-points and Methfessel–Paxton smearing of 0.2 eV. All values are from plane waves to 600 eV and the PAW datasets Mo_sv_GW and Bi_d_GW. Stresses were corrected for the basis's Pulay stress. An optimiser of ours relaxed whatever the load's symmetry leaves free, until what was left should change the stress by about 1% or 0.02 GPa, though a point, even the peak, can be some 6% high where the crystal is about to give way. The highest point was then nudged, within that symmetry, and relaxed again more tightly. A fall of under 2% or 0.12 GPa isn't counted as a peak. The peak is the highest calculated point, so its strain can be off by half a step, and its stress can be about 2% low. The runs had no spin, and at the highest stress a start from parallel moments found no lower state. With no load, the cell was also relaxed from a shake, which found nothing over 0.015 eV lower. The pure host's path, on its own usual k-mesh, was tested near its highest stress, and further back if it was unstable there. The test took the phonons by finite displacements (Phonopy), at the 32 wavevectors of a supercell of 32 atoms with 216 k-points, and long waves in every direction from the elastic constants under that stress. It misses instabilities at other wavevectors, and any that has healed by that strain. Wavevectors are in the conventional cell's reciprocal vectors. There is no spin–orbit coupling, zero-point motion or temperature.", "known_errors": "Values of this sort haven't been checked against measurements. In a sample of cases, a finer k-mesh with less smearing moved most peaks by under 1%, but several metals' by up to 7%. Where a curve pauses, the mesh can also decide whether that pause counts as the first peak, and so change the value severalfold. Single points in a second code, our DFT code, on the same structures gave most peak stresses within 2%, and all over 1 GPa within 6%. A metal's first slope is less certain than its peak. In tests of a metal with a guest, the finer mesh moved changes from the pure host of under 20% by up to 2 percentage points, so a smaller change means little.", "peak_stress_GPa": {"r2SCAN": 22.2, "PBEsol": 20.9, "RPBE": 18.8}, "agreement": "The methods span 3.4 GPa, or 16% of their mean size.", "strain_at_the_peak_percent": {"r2SCAN": 13.5, "PBEsol": 12.5, "RPBE": 12.5}, "how_the_path_ends": {"r2SCAN, PBEsol and RPBE": "The stress passes through a smooth peak."}, "earlier_instability": "Whether a distortion that the path forbids sets in earlier wasn't tested. In r²SCAN, in the pure host, no tested phonon or long wave is clearly unstable at a strain of 12.5%, where the stress is 100% of its highest.", "pure_host_peak_stress_on_the_same_k_points_GPa": {"r2SCAN": 31.6, "PBEsol": 30.1, "RPBE": 27.4}, "change_from_the_pure_host_percent": {"r2SCAN": -29.6, "PBEsol": -30.7, "RPBE": -31.4}, "agreement_on_the_change": "The methods agree on the sign. They span 1.8 percentage points, or 6% of their mean size.", "unstrained_crystal": {"space_group": "Pm-3m (221)", "conventional_cell_to_which_the_indices_refer_as_a_mean_over_the_supercell": {"r2SCAN": {"a_ang": 3.18}, "PBEsol": {"a_ang": 3.16}, "RPBE": {"a_ang": 3.207}}, "volume_that_the_guest_adds_good_to_about_1_r2SCAN_ang3": 7.0, "structure_r2SCAN": {"cell_ang": [[0.0, 6.361, 0.0], [6.361, 0.0, 0.0], [0.0, 0.0, -6.361]], "atoms_ang": ["Mo 1.633 4.728 -4.728", "Mo 4.728 1.633 -4.728", "Mo 0.000 0.000 -3.180", "Mo 1.633 1.633 -1.633", "Mo 3.180 0.000 0.000", "Mo 0.000 3.180 0.000", "Mo 1.633 1.633 -4.728", "Mo 3.180 3.180 -3.180", "Mo 4.728 1.633 -1.633", "Mo 1.633 4.728 -1.633", "Mo 3.180 3.180 0.000", "Mo 4.728 4.728 -4.728", "Mo 0.000 3.180 -3.180", "Mo 3.180 0.000 -3.180", "Mo 4.728 4.728 -1.633", "Bi 0.000 0.000 0.000"]}}, "path_r2SCAN": {"columns": ["strain_percent", "stress_GPa", "energy_meV_per_atom", "volume_change_percent", "strain_along_x_percent", "strain_along_y_percent", "the_Mo–Mo_bond_that_stretches_most_ang"], "rows": ["0.0 | 0.0 | 0.0 | 0.0 | 0.0 | 0.0 | 3.265", "1.0 | 2.98 | 1.5 | 0.4 | -0.3 | -0.3 | 3.303", "2.5 | 7.11 | 9.0 | 1.0 | -0.7 | -0.7 | 3.361", "5.0 | 13.1 | 34.1 | 2.0 | -1.4 | -1.4 | 3.461", "7.5 | 17.7 | 71.5 | 2.9 | -2.2 | -2.2 | 3.564", "10.0 | 20.8 | 117.7 | 3.6 | -2.9 | -2.9 | 3.671", "12.5 | 22.1 | 168.3 | 4.2 | -3.8 | -3.8 | 3.782", "13.5 | 22.2 | 188.8 | 4.3 | -4.1 | -4.1 | 3.827", "15.0 | 22.0 | 219.4 | 4.5 | -4.7 | -4.7 | 3.897", "17.5 | 20.5 | 267.8 | 4.6 | -5.6 | -5.6 | 4.002"]}, "path_PBEsol_strain_percent_and_stress_GPa": "0.0 0.0; 1.0 2.95; 2.5 6.98; 5.0 12.7; 7.5 17.1; 10.0 19.8; 12.5 20.9; 15.0 20.5; 17.5 17.8", "path_RPBE_strain_percent_and_stress_GPa": "0.0 -0.01; 1.0 2.65; 2.5 6.27; 5.0 11.4; 7.5 15.4; 10.0 17.8; 12.5 18.8; 15.0 18.5; 17.5 16.7", "at_the_highest_stress_r2SCAN": {"space_group": "P4/mmm (123)", "stresses_xx_yy_zz_yz_xz_xy_GPa_tension_positive": [-0.01, -0.01, 22.2, 0.0, 0.0, 0.0], "bonds_in_the_cell_with_their_lengths_unstrained_and_here_ang": ["4 Mo–Mo: 3.27 to 3.83", "2 Mo–Bi: 3.18 to 3.61", "6 Mo–Mo: 3.18 to 3.61", "4 Mo–Mo: 3.10 to 3.39", "8 Mo–Mo: 2.73 to 2.86", "16 Mo–Mo: 2.78 to 2.88", "8 Mo–Bi: 2.83 to 2.91", "4 more sets", "12 Mo–Mo: 3.18 to 3.05", "4 Mo–Bi: 3.18 to 3.05", "8 Mo–Mo: 3.27 to 3.10"], "structure": {"cell_ang": [[0.0, 6.099, 0.0], [6.099, 0.0, 0.0], [0.0, 0.0, -7.22]], "atoms_ang": ["Mo 1.548 4.551 -5.306", "Mo 4.551 1.548 -5.306", "Mo 0.000 0.000 -3.610", "Mo 1.548 1.548 -1.914", "Mo 3.049 0.000 0.000", "Mo 0.000 3.049 0.000", "Mo 1.548 1.548 -5.306", "Mo 3.049 3.049 -3.610", "Mo 4.551 1.548 -1.914", "Mo 1.548 4.551 -1.914", "Mo 3.049 3.049 0.000", "Mo 4.551 4.551 -5.306", "Mo 0.000 3.049 -3.610", "Mo 3.049 0.000 -3.610", "Mo 4.551 4.551 -1.914", "Bi 0.000 0.000 0.000"]}}, "run_times": ["r²SCAN relaxation of the crystal, in VASP, 2 runs (1 atoms): 29 to 178 s each on 16 vCPUs (AMD EPYC).", "r²SCAN relaxations of the crystal with its guest, in VASP (16 atoms): 1,811 s on 32 vCPUs (AMD EPYC).", "r²SCAN relaxations along the path, in VASP, 3 runs (16 atoms): 1,378 to 1,401 s each on 32 vCPUs (AMD EPYC, Intel Xeon).", "r²SCAN relaxations along the path, in VASP, 2 runs (1 atoms): 404 to 839 s each on 16 vCPUs (AMD EPYC).", "r²SCAN phonons and stiffness of the unstrained crystal, in VASP (32 atoms): 2,504 s on 32 vCPUs (Intel Xeon).", "r²SCAN phonons and stiffness of the strained crystal, in VASP (32 atoms): 2,670 s on 32 vCPUs (Intel Xeon).", "r²SCAN single point at the peak, and a trial of moments, in VASP (16 atoms): 1,411 s on 32 vCPUs (AMD EPYC).", "PBEsol relaxation of the crystal, in VASP (16 atoms): 419 s on 32 vCPUs (AMD EPYC).", "PBEsol relaxations along the path, in VASP, 2 runs (16 atoms): 1,278 to 1,395 s each on 32 vCPUs (AMD EPYC, Intel Xeon).", "PBEsol relaxation of the crystal, in VASP (1 atoms): 20 s on 16 vCPUs (AMD EPYC).", "PBEsol relaxations along the path, in VASP (1 atoms): 135 s on 16 vCPUs (AMD EPYC).", "RPBE relaxation of the crystal, in VASP (16 atoms): 361 s on 32 vCPUs (Intel Xeon).", "RPBE relaxations along the path, in VASP, 3 runs (16 atoms): 1,160 to 1,368 s each on 32 vCPUs (AMD EPYC).", "RPBE relaxation of the crystal, in VASP (1 atoms): 20 s on 16 vCPUs (AMD EPYC).", "RPBE relaxations along the path, in VASP (1 atoms): 184 s on 16 vCPUs (AMD EPYC)."]}